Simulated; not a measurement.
{"title": "Ordered monolayers of R–SO₃H (R = butyl) on bare monoclinic ZrO₂(001)", "method": "Plane-wave PAW DFT in VASP 6.6.1, at 0 K with no vibrations. rev-vdW-DF2 relaxed the structures, and r²SCAN+rVV10, optB88-vdW and BEEF-vdW are single points on those. The three vdW-DFs use VASP's recommended PAW datasets at 500 eV, and r²SCAN+rVV10 harder ones at 600 eV. The single points have real-space projectors, a dipole correction and on a metal a finer mesh of k-points than the relaxations. Smearing is Gaussian, of 0.15 eV on a metal and otherwise 0.03, and energies are extrapolated to none. At each density, rigid molecules with extended chains were packed from random starts, the learned potential PET-MAD-S with D3 relaxed and varied the best of those, and DFT relaxed the lowest few. The free molecule is the lowest of up to four conformers, with its chain extended. A second search on the potential began from the lowest arrangements of the heads and their protons that it had found with ethyl tails.", "known_errors": "This kind of calculation missed our marks against measured monolayers, each of which was compared at its measured density, or else at the one with the lowest energy per molecule. For 33 layers the change of work function was off by 0.5 to 0.6 eV (69 to 87%, by the functional), mostly too negative, which is about as poor as guessing one value. Only 8 of those were measured from a clean face, and there rev-vdW-DF2 was off by 0.4 eV (56%). The tilts of 22 were off by 23° (109%), mostly too large. The thicknesses of 13 were off by 18%, and the densities of 18 by 19%, both mostly too small. The energies are unchecked. A second, harder search of 55 random layers found a packing over 0.1 eV lower for 3 of them, by up to 0.3 eV (16%). It moved their changes of work function, which depend strongly on the packing, by about 0.14 eV (12%) on average, and by up to 1.6 eV. Finer k-points moved 16 layers' energies by at most 0.02 eV (0.3% on average). The layer is a perfect crystal with at most three molecules in its cell, on a flat face. So small a cell can space the heads unevenly, which overstates a layer's crowding. A real layer has disordered chains, domains and pinholes, and may rebuild the face, as thiolates do on Cu, Ag and Au by binding adatoms. The search started from the stated form of the head, with acidic protons free to move, so another form may be lower. No barrier to forming the layer, or to its falling apart, was calculated. The energies leave out the entropy that a gas loses on binding, and any solvent, so they don't by themselves say which density forms. ", "face": {"name": "bare monoclinic ZrO₂(001)", "made": "The slab was cut from the bulk crystal, with 4 trilayers, of which the lowest is held. Its back is bare and relaxed. It keeps the lattice constants of r²SCAN+rVV10, and was relaxed again in each layer's own cell.", "reference": "In some cells the clean face takes another form, which in rev-vdW-DF2 lowers its energy by 0.14 eV per nm², and changes its work function by +0.34 eV. The energies and changes of work function all count from that form, whose gain per area and vacuum level are from runs in one such cell."}, "molecule": {"formula": "C₄H₁₀O₃S", "smiles": "OS(=O)(=O)CCCC", "R": "butyl"}, "equation": "R–SO₃H → RSO₃* + H*", "notation": "* marks what is on the face, and a negative energy is downhill from the clean face and the gas. The H* is on one of the face's anions. A tilt is from the face's normal, and the thickness runs from the clean face's highest atom to each molecule's highest, both other than H, and is averaged over the cell's molecules. The change of work function is that of the vacuum level over the face, against that under the slab. It leaves out band bending.", "layers": [{"molecules_per_nm²": 3.73, "area_per_molecule_Å²": 26.8, "molecules_in_the_cell": 1, "k_points": "3×3", "energy_of_the_equation_per_molecule_eV": {"rev-vdW-DF2": -2.9, "r²SCAN+rVV10": -3.18, "optB88-vdW": -3.21, "BEEF-vdW": -2.28}, "energy_per_area_in_rev-vdW-DF2_eV_per_nm²": -10.8, "change_of_work_function_eV": {"rev-vdW-DF2": -1.22, "r²SCAN+rVV10": -1.23, "optB88-vdW": -1.23, "BEEF-vdW": -1.15}, "tilt_of_each_tail_degrees": [41], "thickness_Å": 5.6, "gauche_bonds_within_the_cell's_tails": 0, "each_molecule's_bonds_to_the_face_Å": ["O–Zr 2.37, O–Zr 2.42, O–Zr 2.42"], "packings_relaxed_with_the_potential": 240, "DFT's_other_packings_above_it_eV_per_molecule": [0.07, 0.07]}, {"molecules_per_nm²": 2.48, "area_per_molecule_Å²": 40.2, "molecules_in_the_cell": 2, "k_points": "2×3", "energy_of_the_equation_per_molecule_eV": {"rev-vdW-DF2": -2.94, "r²SCAN+rVV10": -3.26, "optB88-vdW": -3.24, "BEEF-vdW": -2.44}, "energy_per_area_in_rev-vdW-DF2_eV_per_nm²": -7.3, "change_of_work_function_eV": {"rev-vdW-DF2": -1.34, "r²SCAN+rVV10": -1.34, "optB88-vdW": -1.35, "BEEF-vdW": -1.28}, "tilt_of_each_tail_degrees": [74, 49], "thickness_Å": 4.4, "gauche_bonds_within_the_cell's_tails": 0, "each_molecule's_bonds_to_the_face_Å": ["O–Zr 2.35, O–Zr 2.41, O–Zr 2.48", "O–Zr 2.13, O–Zr 2.46"], "packings_relaxed_with_the_potential": 441, "DFT's_other_packings_above_it_eV_per_molecule": [0.01, 0.14], "notes_on_the_results": {"doubts": ["One of the face's O has moved by 2.1 Å under the layer, and the values include that change of the face."]}}], "between_the_densities": {"molecules_per_nm²_with_the_lowest_energy_per_molecule": {"rev-vdW-DF2": 2.48, "r²SCAN+rVV10": 2.48, "optB88-vdW": 2.48, "BEEF-vdW": 2.48}, "one_density_is_within_0.05_eV_of_the_lowest_in_every_method": true, "energy_of_each_added_molecule_eV": {"from 2.48 to 3.73 per nm²": {"rev-vdW-DF2": -2.8, "r²SCAN+rVV10": -3.0, "optB88-vdW": -3.1, "BEEF-vdW": -2.0}}, "note": "An added molecule's energy is a small difference between two layers, which magnifies their errors several times."}, "structure_of_one_layer": {"molecules_per_nm²": 3.73, "cell_Å": [[5.128, 0.0, 0.0], [0.0, 5.232, 0.0], [0.0, 0.0, 36.0]], "atoms_Å": ["O 4.07 3.73 1.00 held", "O 1.31 1.07 1.24 held", "Zr 2.83 5.00 1.90 held", "Zr 0.12 2.43 2.08 held", "O 1.55 3.73 2.69 held", "O 3.70 1.30 2.99 held", "O 3.97 3.99 3.60", "O 0.92 1.59 4.00", "Zr 2.51 2.83 4.50", "Zr 4.82 0.21 4.84", "O 1.26 4.19 5.34", "O 3.25 1.31 5.77", "O 3.65 3.88 6.21", "O 0.49 0.97 6.73", "Zr 2.12 4.98 7.18", "Zr 4.39 2.40 7.52", "O 0.90 3.57 7.99", "O 2.83 1.32 8.43", "O 3.25 3.98 8.90", "O 0.01 1.64 9.42", "Zr 1.72 2.70 9.85", "Zr 3.93 0.22 10.22", "O 0.60 4.31 10.70", "O 2.27 1.05 10.92", "O 4.59 1.61 12.09", "S 3.86 2.78 12.66", "O 3.16 3.57 11.53", "O 4.69 3.66 13.45", "C 2.53 2.17 13.68", "C 3.04 1.26 14.79", "C 1.86 0.60 15.52", "C 2.33 -0.36 16.61", "H 1.84 1.64 13.01", "H 2.02 3.08 14.06", "H 3.68 0.47 14.36", "H 3.66 1.83 15.50", "H 1.24 0.06 14.78", "H 1.21 1.38 15.96", "H 3.00 -1.13 16.20", "H 1.48 -0.87 17.09", "H 2.89 0.17 17.40", "H 1.24 5.03 11.02"]}, "run_times": ["rev-vdW-DF2 relaxation of a molecule in VASP, with the learned potential PET-MAD-S choosing the steps, 3 runs (18 atoms): 219 to 421 s each on 32 vCPUs (AMD EPYC, Intel Xeon).", "single points of a molecule in VASP, in rev-vdW-DF2, optB88-vdW, BEEF-vdW (18 atoms): 311 s on 32 vCPUs (AMD EPYC).", "single points of a molecule in VASP, in r²SCAN+rVV10 (18 atoms): 372 s on 32 vCPUs (AMD EPYC).", "search over packings with the learned potential PET-MAD-S and D3, 6 runs (36 to 42 atoms): 143 to 362 s each on 16 vCPUs (AMD EPYC, Intel Xeon).", "rev-vdW-DF2 relaxation in VASP, with the learned potential PET-MAD-S choosing the steps, 5 runs (24 to 42 atoms): 270 to 521 s each on 16 vCPUs (AMD EPYC, Intel Xeon).", "single points in VASP, in rev-vdW-DF2, optB88-vdW, BEEF-vdW, 2 runs (24 to 42 atoms): 280 to 408 s each on 16 vCPUs (AMD EPYC).", "single points in VASP, in r²SCAN+rVV10, 4 runs (24 to 108 atoms): 184 to 1,365 s each on 32 vCPUs (AMD EPYC).", "single points in VASP, in rev-vdW-DF2, with spin (42 atoms): 251 s on 16 vCPUs (Intel Xeon).", "search over packings with the learned potential PET-MAD-S and D3, 6 runs (96 to 108 atoms): 606 to 1,517 s each on 32 vCPUs (AMD EPYC, Intel Xeon).", "rev-vdW-DF2 relaxation in VASP, with the learned potential PET-MAD-S choosing the steps, 5 runs (72 to 108 atoms): 754 to 1,641 s each on 32 vCPUs (AMD EPYC, Intel Xeon).", "single points in VASP, in rev-vdW-DF2, optB88-vdW, BEEF-vdW, 2 runs (72 to 108 atoms): 792 to 958 s each on 32 vCPUs (AMD EPYC, Intel Xeon).", "single points in VASP, in rev-vdW-DF2, with spin (108 atoms): 915 s on 32 vCPUs (AMD EPYC)."]}